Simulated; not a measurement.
{"formula": "K5CoPoO2", "space_group": "P4/mmm", "property": "effective masses", "method": {"name": "r²SCAN+rVV10 without spin–orbit coupling or phonons, as the bare bands' conductivity masses, averaged over each edge's carriers at 300 K", "program": "The DFT code and BoltzTraP2 26.3.1"}, "notes": ["A carrier's mass is the harmonic mean over directions.", "The distance to the next band is the least at one k-point, among the states within 0.1 eV of the edge.", "Spin–orbit coupling on its heavy atoms can change the masses markedly.", "The moments are held in their order, which a real crystal may have lost at 300 K. Another order, even of nearly the same energy, can halve or double a heavy mass.", "Values are capped at 50 mₑ. A heavier mass is only rough, and the interpolation's noise can make it far too light.", "The remaining notes are on the crystal's structure and ground state.", "Nearly all the compounds of Po from which the hull is built are copies of like elements' compounds, so a missing competing phase is likelier than usual.", "Without a U, the gap in r²SCAN+rVV10 of a compound with moments on an open d shell can be several times too narrow.", "r²SCAN+rVV10 can choose the wrong magnetic order, or give one to a crystal that really has none."], "caution": "Some of these results are doubtful; see the notes after them.", "structure": {"cell": {"a": 5.404, "c": 8.866}, "sites": [["K", "1a", 0, 0, 0], ["K", "4i", 0, 0.5, 0.2773], ["Co", "1b", 0, 0, 0.5], ["Po", "1c", 0.5, 0.5, 0], ["O", "2g", 0, 0, 0.3043]], "relaxed_in": "r²SCAN+rVV10", "starting_structure": "a guess, made by putting other elements into another crystal's structure, with its cell estimated from like compounds, by learned potentials and a fit to DFT's volumes"}, "values": {"electron_mass_mₑ": 0.89, "electron_masses_by_direction_mₑ": {"in the ab plane": 0.87, "along c": 0.94}, "electron_density_of_states_mass_mₑ": 1.4, "effective_density_of_conduction_states_at_300_K_per_cm3": 4e+19, "distance_to_the_next_conduction_band_of_its_spin_eV": 0.0, "hole_mass_mₑ": 23, "hole_masses_by_direction_mₑ": {"in the ab plane": 16, "along c": "over 50"}, "hole_density_of_states_mass_mₑ": 11, "effective_density_of_valence_states_at_300_K_per_cm3": 9.3e+20, "distance_to_the_next_valence_band_of_its_spin_eV": 0.03}, "ground_state": {"method": "r²SCAN+rVV10", "program": "dft", "energy_above_hull_meV_per_atom": 0, "magnetic_order": "antiferromagnetic"}, "notes_on_the_results": {"notes": ["Two bands of one spin meet at the conduction bottom, to within 5 meV.", "Holes: 15.7 mₑ in the ab plane and 760 along c, with a harmonic mean of 23.3. Their density-of-states mass, with all bands and valleys, is 11.1 mₑ. At the edge's own wavevector, the next band of its spin lies 0.11 eV lower. Among the states within 0.1 eV of the edge, that vertical distance falls to about 0.03 eV.", "The gap of these bands, 0.69 eV, is well under HSE06's, 2.17, but HSE06 can overstate the gaps of such compounds, so either may be the nearer.", "The magnetic cell is twice as large as the crystal's primitive cell. That folds the bands, so the next band can be the same one, brought from another wavevector."], "on_the_method": {"known_error": "We have no test on magnets or on bands as narrow as its holes', whose masses depend strongly on the functional, and whose real carriers often hop as small polarons."}}, "run_times": {"this_property": ["r²SCAN+rVV10 single point with band energies, 6 runs (18 atoms, 96 k-points, spin-polarised): from 23 s (bands at 18 k-points) to 4.3 min (bands at 320 k-points) on 16 vCPUs (Intel Xeon), summing to 11 min.", "BoltzTraP2, band interpolation and Boltzmann transport (18 atoms, 8 bands, 166 irreducible k-points): 4 s on 4 vCPUs (AMD EPYC).", "Together these used 3.0 vCPU-hours."]}}